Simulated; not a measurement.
{"series": "Al3Lu (L12) with any excess held in solution", "what_changes": "the composition", "about": "These values are gathered from the members' own records, and the series may have further members that aren't given here. A pair of members is compared in the methods that have both. The methods disagree on it if two put it in opposite orders, each by more than any stated margin, and it's otherwise too close to tell if one is within that margin. Signs are counted likewise. A percentage is null where the mean size is within the margin. Agreement between methods doesn't show that they're right.", "quantities": [{"quantity": "the activation energy for carrying Al through the bulk, in the direction where it's least, in eV", "methods_and_checks": ["Plane-wave DFT, on the structures of each member's meta-GGA, which began from a learned potential's search. PBEsol and RPBE are single points. An activation energy is the slope of the net transport's Arrhenius plot at 300 °C, with dilute defects in equilibrium, and includes their formation. In a compound a tracer's can be lower. This method missed its lab check. The main method differed from the measured values of 12 energies of vacancies' formation and migration by 12% on average; 5 elements' activation energies of self-diffusion by 3% on average; 5 elements' diffusion coefficients at high temperatures by a factor of 6.9 on average (all too low); 7 tracers' activation energies in compounds by 27% on average (5 too high); and 4 tracers' diffusion coefficients in compounds by a factor of 110 on average (all too low). Those are in Al, Co, Cu, Mo, MoSi2, Ni2Si, Ni3Al, NiAl, TiAl and W, and we found no firm value for Ru, Rh or Ir. Only the compounds' tracers were outside our limits. Compounds were taken as exactly stoichiometric, though a slight excess of one element can move their energies by more than these misses."], "members": [{"member": "0.2 at.% more Lu", "r²SCAN": 1.68, "PBEsol": 1.75, "RPBE": 1.4}, {"member": "stoichiometric", "r²SCAN": 2.15, "PBEsol": 2.2, "RPBE": 1.74}, {"member": "0.2 at.% more Al", "r²SCAN": 1.71, "PBEsol": 1.8, "RPBE": 1.4}], "agreement": {"margin": 0.05, "all methods": {"on_each_member's_sign": {"agree": 3, "disagree": 0}, "on_each_pair's_order": {"agree": 2, "disagree": 0, "too_close_to_tell": 1}}, "PBEsol against r²SCAN": {"on_each_member's_sign": {"agree": 3, "disagree": 0}, "on_each_pair's_order": {"agree": 2, "disagree": 0, "too_close_to_tell": 1}, "mean_difference": 0.07, "mean_absolute_difference_as_percent_of_the_mean_size": 3.8, "mean_absolute_difference_in_changes_between_members_as_percent_of_their_mean_size": 8.5}, "RPBE against r²SCAN": {"on_each_member's_sign": {"agree": 3, "disagree": 0}, "on_each_pair's_order": {"agree": 2, "disagree": 0, "too_close_to_tell": 1}, "mean_difference": -0.333, "mean_absolute_difference_as_percent_of_the_mean_size": 18.1, "mean_absolute_difference_in_changes_between_members_as_percent_of_their_mean_size": 27.7}}}, {"quantity": "the activation energy for carrying Lu through the bulk, in the direction where it's least, in eV", "methods_and_checks": ["Plane-wave DFT, on the structures of each member's meta-GGA, which began from a learned potential's search. PBEsol and RPBE are single points. An activation energy is the slope of the net transport's Arrhenius plot at 300 °C, with dilute defects in equilibrium, and includes their formation. In a compound a tracer's can be lower. This method missed its lab check. The main method differed from the measured values of 12 energies of vacancies' formation and migration by 12% on average; 5 elements' activation energies of self-diffusion by 3% on average; 5 elements' diffusion coefficients at high temperatures by a factor of 6.9 on average (all too low); 7 tracers' activation energies in compounds by 27% on average (5 too high); and 4 tracers' diffusion coefficients in compounds by a factor of 110 on average (all too low). Those are in Al, Co, Cu, Mo, MoSi2, Ni2Si, Ni3Al, NiAl, TiAl and W, and we found no firm value for Ru, Rh or Ir. Only the compounds' tracers were outside our limits. Compounds were taken as exactly stoichiometric, though a slight excess of one element can move their energies by more than these misses."], "members": [{"member": "0.2 at.% more Lu", "r²SCAN": 1.72, "PBEsol": 1.81, "RPBE": 1.45}, {"member": "stoichiometric", "r²SCAN": 4.38, "PBEsol": 4.32, "RPBE": 3.71}, {"member": "0.2 at.% more Al", "r²SCAN": 3.72, "PBEsol": 3.5, "RPBE": 3.08}], "agreement": {"margin": 0.05, "all methods": {"on_each_member's_sign": {"agree": 3, "disagree": 0}, "on_each_pair's_order": {"agree": 3, "disagree": 0}}, "PBEsol against r²SCAN": {"on_each_member's_sign": {"agree": 3, "disagree": 0}, "on_each_pair's_order": {"agree": 3, "disagree": 0}, "mean_difference": -0.0633, "mean_absolute_difference_as_percent_of_the_mean_size": 3.8, "mean_absolute_difference_in_changes_between_members_as_percent_of_their_mean_size": 11.7}, "RPBE against r²SCAN": {"on_each_member's_sign": {"agree": 3, "disagree": 0}, "on_each_pair's_order": {"agree": 3, "disagree": 0}, "mean_difference": -0.527, "mean_absolute_difference_as_percent_of_the_mean_size": 16.1, "mean_absolute_difference_in_changes_between_members_as_percent_of_their_mean_size": 15.0}}}, {"quantity": "the activation energy for carrying whole formula units through the bulk, in the direction where it's least, in eV", "methods_and_checks": ["Plane-wave DFT, on the structures of each member's meta-GGA, which began from a learned potential's search. PBEsol and RPBE are single points. An activation energy is the slope of the net transport's Arrhenius plot at 300 °C, with dilute defects in equilibrium, and includes their formation. In a compound a tracer's can be lower. This method missed its lab check. The main method differed from the measured values of 12 energies of vacancies' formation and migration by 12% on average; 5 elements' activation energies of self-diffusion by 3% on average; 5 elements' diffusion coefficients at high temperatures by a factor of 6.9 on average (all too low); 7 tracers' activation energies in compounds by 27% on average (5 too high); and 4 tracers' diffusion coefficients in compounds by a factor of 110 on average (all too low). Those are in Al, Co, Cu, Mo, MoSi2, Ni2Si, Ni3Al, NiAl, TiAl and W, and we found no firm value for Ru, Rh or Ir. Only the compounds' tracers were outside our limits. Compounds were taken as exactly stoichiometric, though a slight excess of one element can move their energies by more than these misses."], "members": [{"member": "0.2 at.% more Lu", "r²SCAN": 1.72, "PBEsol": 1.8, "RPBE": 1.44}, {"member": "stoichiometric", "r²SCAN": 4.38, "PBEsol": 4.32, "RPBE": 3.71}, {"member": "0.2 at.% more Al", "r²SCAN": 3.72, "PBEsol": 3.5, "RPBE": 3.08}], "agreement": {"margin": 0.05, "all methods": {"on_each_member's_sign": {"agree": 3, "disagree": 0}, "on_each_pair's_order": {"agree": 3, "disagree": 0}}, "PBEsol against r²SCAN": {"on_each_member's_sign": {"agree": 3, "disagree": 0}, "on_each_pair's_order": {"agree": 3, "disagree": 0}, "mean_difference": -0.0667, "mean_absolute_difference_as_percent_of_the_mean_size": 3.7, "mean_absolute_difference_in_changes_between_members_as_percent_of_their_mean_size": 11.3}, "RPBE against r²SCAN": {"on_each_member's_sign": {"agree": 3, "disagree": 0}, "on_each_pair's_order": {"agree": 3, "disagree": 0}, "mean_difference": -0.53, "mean_absolute_difference_as_percent_of_the_mean_size": 16.2, "mean_absolute_difference_in_changes_between_members_as_percent_of_their_mean_size": 14.7}}}]}